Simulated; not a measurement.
{"material": "F-43m ZnS(110) on F-43m CdSe(110)", "family": "junctions of semiconductors and insulators", "design": {"substrate": "CdSe F-43m", "film": "ZnS", "fit": 1}, "method": "One abrupt interface between two stoichiometric slabs in vacuum, at 0 K, with the film strained to the substrate. Indices are on the axes of each space group's standard setting. Each crystal was relaxed beforehand in r²SCAN+rVV10 in VASP. The learned potential PET-MAD ranked its faces and endings, and with D3 chose the arrangement, and but for magnetic metals and some other magnets set the film's thinning and inner displacements and each slab's far face, which DFT holds as they are. r²SCAN+rVV10 in our DFT code (PAW, 480 eV, dipole correction) relaxed up to 6 Å on each side of the interface, and the same atoms of each slab alone, for up to three pairs of endings. The values are those of the pair with the highest work of separation less the cost of its two cuts, which is the potential's less what the bare slabs gain in DFT. Band edges are those of the unstrained bulk crystals in HSE06, plus any spin–orbit shift from r²SCAN in VASP, lined up by the atoms' potentials in each slab's middle, and followed to the interface along any field there.", "check_against_measurements": {"summary": "The valence offsets were compared with published measurements on 103 pairs, whatever face was measured, and the conduction offsets on 40, many of them derived from measured gaps. They were 0.91 and 0.93 eV off (root mean square). Half of the valence offsets were within 0.38 eV, but 19 missed by over 1 eV, and the worst by 3.9 eV. Sorted afterwards, those with a face that is said to be made neutral by a partly filled plane, or with a warning of a field, did no better than predicting no change, and those with a gap of over 6 eV were about 1.2 eV off. The work and the dipole are unchecked. About a fifth of the library was added after this comparison: most of its magnets, ordered alloys and semimetals, every crystal of over 24 atoms, and those with Pr, Nd or a noble gas.", "properties": {"valence offset": {"bar": "missed, with a mean error in a change of 0.92 eV, against a bar of 0.35 and 1.76 for predicting no change", "least_change_taken_as_resolved": "0.95 eV"}, "conduction offset": {"bar": "missed, with a mean error in a change of 0.70 eV, against a bar of 0.35 and 1.42 for predicting no change", "least_change_taken_as_resolved": "0.95 eV"}}}, "known_limit": "Our DFT code often warns that a k-mesh, which is shifted off Γ, lacks the crystal's symmetry. For 107 bulk crystals with that warning, the HSE06 gaps were within 0.1 eV of VASP's. Its effect on the slabs is untested.", "warnings": ["Nothing tests how far the two crystals would react in time, or whether this interface could be grown. Other faces, endings or oxygen contents can give very different values."], "substrate": {"formula": "CdSe", "space_group": "F-43m", "lattice_lengths_A": [6.111, 6.111, 6.111], "face": "(110)", "cells_in_the_ending": 1, "outer_planes_before_relaxing": "CdSe, CdSe at 2.2 Å", "on_the_relaxed_bare_face": "each element's outermost atom lies at a depth of 0.0 Å for Se and 0.7 Å for Cd", "hse06_gap_eV": 1.39, "r2scan_rvv10_gap_without_spin_orbit_coupling_eV": 1.01, "spin_orbit_coupling_included": true, "bare_ionisation_energy_eV": 6.18, "bare_electron_affinity_eV": 4.79}, "film": {"formula": "ZnS", "space_group": "F-43m", "lattice_lengths_A": [5.37, 5.37, 5.37], "face": "(110)", "cells_in_the_ending": 1, "outer_planes_before_relaxing": "ZnS, ZnS at 1.9 Å", "on_the_relaxed_bare_face": "each element's outermost atom lies at a depth of 0.0 Å for S and 0.6 Å for Zn", "note": "The lattice lengths are the unstrained crystal's, and the bare levels the strained film's.", "hse06_gap_eV": 3.4, "r2scan_rvv10_gap_without_spin_orbit_coupling_eV": 2.7, "spin_orbit_coupling_included": true, "bare_ionisation_energy_eV": 6.78, "bare_electron_affinity_eV": 3.37}, "fit": "4 cells of ZnS(110) on 3 of CdSe(110), with [1-10] along [1-1-2], in 79.2 Å² and 146 atoms; the film is strained by −1.5% and −1.5% in the plane and +1.3% along its normal", "values": {"valence_offset_eV": -0.54, "conduction_offset_eV": 1.48, "work_of_separation_J_per_m2": 0.25, "shortest_distance_across_A": 2.52, "interface_dipole_eV": 0.06, "alignment": "straddling (type I), with the lower conduction edge in CdSe and the higher valence edge in CdSe"}, "standard_errors": {}, "definitions": {"valence_offset_eV": "The film's valence edge less the substrate's.", "conduction_offset_eV": "The film's conduction edge less the substrate's.", "work_of_separation_J_per_m2": "The energy to part the interface into two relaxed slabs, with the film still strained.", "shortest_distance_across_A": "The shortest distance between an atom of the substrate and one of the film.", "interface_dipole_eV": "How far joining raises the film's levels against the substrate's, from where a common vacuum level puts them."}, "search": ["the learned potential PET-MAD, with D3's dispersion, relaxed 32 placings, and has a work of separation of 0.27 J/m² for this one", "CdSe ends, before relaxing and in one cell of its face, in CdSe, CdSe at 2.2 Å", "ZnS ends, before relaxing and in one cell of its face, in ZnS, ZnS at 1.9 Å"], "other_endings": [], "bonding": "shortest distance across 2.52 Å (Zn–Se, the film's atom first); contacts within 1.17 times their covalent radii and 0.7 Å of both atoms' shortest: Zn–Se 2.5 per nm² at 2.52–2.54 Å, S–Cd 2.5 per nm² at 2.71–2.73 Å", "structure": {"cell_A": [[4.321, 6.111, 0.0], [-8.642, 6.111, 0.0], [0.0, 0.0, 56.0]], "symbols": "Cd Se Cd Se Cd Se Cd Se Cd Se Cd Se Cd Se Cd Se Cd Se Cd Se Cd Se Cd Se Cd Se Cd Se Cd Se Cd Se Cd Se Cd Se Cd Se Cd Se Cd Se Cd Se Cd Se Cd Se Cd Se Cd Se Cd Se Cd Se Cd Se Cd Se Cd Se Cd Se Cd Se Zn S Zn S Zn S Zn S Zn S Zn S Zn S Zn S Zn S Zn S Zn S Zn S Zn S Zn S Zn S Zn S Zn S Zn S Zn S Zn S Zn S Zn S Zn S Zn S Zn S Zn S Zn S Zn S Zn S Zn S Zn S Zn S Zn S Zn S Zn S Zn S Zn S Zn S Zn S Zn S", "substrate_atoms": 66, "positions_from_the_learned_potential_A": [[-4.32, 6.59, 7.9], [-2.15, 7.8, 7.17], [-2.16, 9.18, 9.39], [-4.32, 10.71, 9.56], [-4.32, 6.15, 11.72], [-2.16, 7.68, 11.63], [-2.16, 9.17, 13.82], [-4.32, 10.69, 13.82], [-4.32, 6.11, 15.98], [-2.16, 7.64, 15.98], [-2.16, 9.17, 18.15], [-4.32, 10.69, 18.15], [-4.32, 6.11, 20.31], [-2.16, 7.64, 20.31], [-2.16, 9.17, 22.47], [-4.32, 10.69, 22.47], [-4.34, 6.11, 24.62], [-2.15, 7.58, 24.54], [-2.39, 9.24, 26.55], [-4.37, 10.95, 26.9], [-4.02, 5.87, 28.85], [-2.38, 7.88, 28.72], [0.0, 0.48, 7.9], [-6.48, 7.8, 7.17], [2.17, 3.07, 9.39], [0.0, 4.6, 9.56], [0.01, 0.04, 11.72], [-6.48, 7.68, 11.63], [2.16, 3.06, 13.82], [-0.0, 4.58, 13.82], [0.0, 0.0, 15.98], [-6.48, 7.64, 15.98], [2.16, 3.06, 18.15], [-0.0, 4.58, 18.15], [-0.0, 0.0, 20.31], [-6.48, 7.64, 20.31], [2.16, 3.06, 22.47], [-0.0, 4.58, 22.47], [0.0, 0.05, 24.6], [-6.46, 7.7, 24.67], [-6.3, 9.18, 26.89], [0.03, 4.47, 26.81], [-0.03, 0.42, 29.02], [-6.16, 7.44, 28.87], [0.0, 6.59, 7.9], [-2.15, 1.69, 7.17], [-2.16, 3.07, 9.39], [-4.32, 4.6, 9.56], [0.01, 6.15, 11.72], [-2.16, 1.57, 11.63], [-2.16, 3.06, 13.82], [-4.32, 4.58, 13.82], [0.0, 6.11, 15.98], [2.16, 7.64, 15.98], [-2.16, 3.06, 18.15], [-4.32, 4.58, 18.15], [0.0, 6.11, 20.31], [-2.16, 1.53, 20.31], [-2.16, 3.06, 22.47], [-4.32, 4.58, 22.47], [0.02, 6.05, 24.64], [2.14, 7.64, 24.64], [-2.2, 3.05, 26.82], [-4.39, 4.47, 26.69], [-0.24, 6.59, 28.28], [1.95, 7.74, 29.12], [1.56, 5.34, 48.25], [1.77, 7.49, 48.83], [-5.68, 8.17, 46.86], [2.94, 4.37, 46.74], [1.86, 5.13, 44.82], [-0.32, 4.39, 44.87], [0.79, 8.18, 42.93], [2.93, 4.37, 42.93], [1.87, 5.12, 41.01], [1.85, 7.43, 41.01], [-5.69, 8.18, 39.08], [2.93, 4.37, 39.08], [1.87, 5.12, 37.16], [-0.31, 4.37, 37.16], [-5.63, 8.18, 35.17], [2.92, 4.39, 35.19], [1.88, 5.13, 33.2], [-0.28, 4.31, 33.41], [-5.95, 8.26, 31.23], [2.82, 4.44, 31.19], [-2.76, 8.4, 48.25], [-2.55, 10.54, 48.83], [-1.36, 5.12, 46.86], [-1.39, 7.43, 46.74], [-2.46, 8.19, 44.82], [-4.64, 7.44, 44.87], [-3.53, 11.23, 42.93], [-1.39, 7.43, 42.93], [-2.45, 8.18, 41.01], [-2.47, 10.48, 41.01], [-1.37, 5.12, 39.08], [-1.39, 7.43, 39.08], [-2.45, 8.18, 37.16], [-4.63, 7.43, 37.16], [-1.39, 5.12, 35.28], [-1.41, 7.42, 35.28], [-2.43, 8.12, 33.32], [-4.66, 7.51, 33.15], [-1.6, 5.31, 31.89], [-1.21, 7.44, 31.55], [-0.6, 2.29, 48.25], [-0.39, 4.43, 48.83], [-3.52, 11.23, 46.86], [0.77, 1.32, 46.74], [-0.3, 2.07, 44.82], [1.84, 7.44, 44.87], [-1.37, 5.12, 42.93], [0.77, 1.32, 42.93], [-0.29, 2.07, 41.01], [-0.31, 4.37, 41.01], [-3.53, 11.23, 39.08], [0.77, 1.32, 39.08], [-0.29, 2.07, 37.16], [1.85, 7.43, 37.16], [-3.54, 11.22, 35.28], [0.83, 1.3, 35.31], [-0.35, 2.01, 33.47], [1.81, 7.45, 33.33], [-3.87, 11.28, 31.97], [0.59, 1.26, 31.55], [-4.92, 5.34, 48.25], [-4.72, 7.49, 48.83], [0.8, 8.17, 46.86], [-3.55, 4.37, 46.74], [-4.62, 5.13, 44.82], [-2.48, 10.5, 44.87], [-5.69, 8.18, 42.93], [-3.55, 4.37, 42.93], [-4.61, 5.12, 41.01], [-4.63, 7.43, 41.01], [0.79, 8.18, 39.08], [-3.55, 4.37, 39.08], [-4.61, 5.12, 37.16], [-2.47, 10.48, 37.16], [0.76, 8.19, 35.24], [-3.58, 4.4, 35.18], [-4.6, 5.2, 33.2], [-2.41, 10.43, 33.4], [0.9, 8.3, 31.34], [-3.58, 4.52, 31.19]], "relaxed_positions_A": [[-4.32, 6.59, 7.9], [-2.15, 7.8, 7.17], [-2.16, 9.18, 9.39], [-4.32, 10.71, 9.56], [-4.32, 6.15, 11.72], [-2.16, 7.68, 11.63], [-2.16, 9.17, 13.82], [-4.32, 10.69, 13.82], [-4.32, 6.11, 15.98], [-2.16, 7.64, 15.98], [-2.16, 9.17, 18.15], [-4.32, 10.69, 18.15], [-4.32, 6.11, 20.31], [-2.16, 7.64, 20.31], [-2.16, 9.17, 22.47], [-4.32, 10.69, 22.47], [-4.34, 6.12, 24.63], [-2.15, 7.57, 24.52], [-2.39, 9.25, 26.53], [-4.37, 10.96, 26.9], [-4.04, 5.84, 28.87], [-2.41, 7.86, 28.67], [0.0, 0.48, 7.9], [-6.48, 7.8, 7.17], [2.17, 3.07, 9.39], [0.0, 4.6, 9.56], [0.01, 0.04, 11.72], [-6.48, 7.68, 11.63], [2.16, 3.06, 13.82], [0.0, 4.58, 13.82], [0.0, 0.0, 15.98], [-6.48, 7.64, 15.98], [2.16, 3.06, 18.15], [0.0, 4.58, 18.15], [0.0, 0.0, 20.31], [-6.48, 7.64, 20.31], [2.16, 3.06, 22.47], [0.0, 4.58, 22.47], [0.01, 0.06, 24.6], [-6.46, 7.7, 24.67], [-6.29, 9.18, 26.9], [0.04, 4.47, 26.83], [-0.03, 0.42, 29.03], [-6.16, 7.44, 28.87], [0.0, 6.59, 7.9], [-2.15, 1.69, 7.17], [-2.16, 3.07, 9.39], [-4.32, 4.6, 9.56], [0.01, 6.15, 11.72], [-2.16, 1.57, 11.63], [-2.16, 3.06, 13.82], [-4.32, 4.58, 13.82], [0.0, 6.11, 15.98], [2.16, 7.64, 15.98], [-2.16, 3.06, 18.15], [-4.32, 4.58, 18.15], [0.0, 6.11, 20.31], [-2.16, 1.53, 20.31], [-2.16, 3.06, 22.47], [-4.32, 4.58, 22.47], [0.02, 6.04, 24.66], [2.14, 7.63, 24.64], [-2.2, 3.04, 26.82], [-4.38, 4.46, 26.68], [-0.24, 6.6, 28.3], [1.96, 7.74, 29.11], [1.57, 5.34, 48.26], [1.77, 7.49, 48.84], [-5.67, 8.17, 46.86], [2.94, 4.37, 46.75], [1.87, 5.13, 44.83], [-0.32, 4.39, 44.88], [0.8, 8.18, 42.94], [2.94, 4.37, 42.94], [1.88, 5.12, 41.01], [1.86, 7.43, 41.01], [-5.68, 8.18, 39.09], [2.94, 4.37, 39.09], [1.88, 5.12, 37.17], [-0.3, 4.37, 37.17], [-5.63, 8.18, 35.18], [2.93, 4.39, 35.2], [1.89, 5.13, 33.21], [-0.27, 4.31, 33.41], [-5.96, 8.26, 31.25], [2.82, 4.44, 31.19], [-2.75, 8.4, 48.26], [-2.55, 10.54, 48.84], [-1.35, 5.12, 46.86], [-1.38, 7.43, 46.75], [-2.45, 8.19, 44.83], [-4.64, 7.44, 44.88], [-3.52, 11.23, 42.94], [-1.38, 7.43, 42.94], [-2.44, 8.18, 41.01], [-2.46, 10.48, 41.01], [-1.36, 5.12, 39.09], [-1.38, 7.43, 39.09], [-2.44, 8.18, 37.17], [-4.62, 7.43, 37.17], [-1.38, 5.12, 35.29], [-1.41, 7.41, 35.28], [-2.43, 8.12, 33.31], [-4.66, 7.5, 33.15], [-1.59, 5.3, 31.89], [-1.21, 7.44, 31.52], [-0.59, 2.29, 48.26], [-0.39, 4.43, 48.84], [-3.51, 11.23, 46.86], [0.78, 1.32, 46.75], [-0.29, 2.07, 44.83], [1.84, 7.44, 44.88], [-1.36, 5.12, 42.94], [0.78, 1.32, 42.94], [-0.28, 2.06, 41.01], [-0.3, 4.37, 41.01], [-3.52, 11.23, 39.09], [0.78, 1.32, 39.09], [-0.28, 2.06, 37.17], [1.86, 7.43, 37.17], [-3.53, 11.22, 35.29], [0.83, 1.3, 35.31], [-0.34, 2.01, 33.48], [1.82, 7.45, 33.33], [-3.88, 11.28, 31.97], [0.58, 1.26, 31.55], [-4.92, 5.34, 48.26], [-4.71, 7.49, 48.84], [0.81, 8.17, 46.86], [-3.54, 4.37, 46.75], [-4.61, 5.13, 44.83], [-2.48, 10.5, 44.88], [-5.68, 8.18, 42.94], [-3.54, 4.37, 42.94], [-4.6, 5.12, 41.01], [-4.62, 7.43, 41.01], [0.8, 8.18, 39.09], [-3.54, 4.37, 39.09], [-4.6, 5.12, 37.17], [-2.46, 10.48, 37.17], [0.76, 8.19, 35.25], [-3.58, 4.4, 35.18], [-4.6, 5.2, 33.21], [-2.41, 10.43, 33.4], [0.9, 8.29, 31.36], [-3.58, 4.51, 31.19]], "largest_force_eV_per_A": 0.035}, "run_times": ["structure search with the learned potential PET-MAD and D3 (146 atoms): 281 s on 16 vCPUs (Intel Xeon).", "r²SCAN+rVV10 potentials and edges of a bulk crystal in our DFT code, 2 runs (2 atoms): 4 to 6 s each on 16 vCPUs (AMD EPYC, Intel Xeon).", "HSE06 band edges of a bulk crystal in our DFT code, 2 runs (2 atoms): 9 to 11 s each on 16 vCPUs (Intel Xeon).", "r²SCAN+rVV10 relaxation of a slab in our DFT code, 3 runs (66 to 146 atoms): 27 to 230 s each on 16 vCPUs (AMD EPYC, Intel Xeon).", "r²SCAN+rVV10 single point of a slab in our DFT code, 3 runs (66 to 146 atoms): 35 to 366 s each on 16 vCPUs (AMD EPYC, Intel Xeon)."]}